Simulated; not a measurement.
{"formula": "CrPS3", "space_group": "Pnma", "property": "a calculation that gave no result", "of": {"calculation": "magnetocrystalline anisotropy", "settings": {"functional": "r2SCAN", "self-consistent": false}}, "method": {"name": "magnetocrystalline anisotropy, for the crystal as relaxed in r²SCAN+rVV10", "program": "dft"}, "notes": ["The remaining notes are on the crystal's structure and ground state.", "Without a U, the gap in r²SCAN+rVV10 of a compound with moments on an open d shell can be several times too narrow.", "r²SCAN+rVV10 can choose the wrong magnetic order, or give one to a crystal that really has none."], "caution": "The crystal's structure or ground state is in some doubt; see the notes after the results.", "structure": {"cell": {"a": 8.845, "b": 3.36, "c": 13.14}, "sites": [["Cr", "4c", 0.1365, 0.25, 0.0461], ["P", "4c", 0.0752, 0.25, 0.6438], ["S", "4c", 0.0183, 0.25, 0.8876], ["S", "4c", 0.1757, 0.25, 0.4965], ["S", "4c", 0.2831, 0.25, 0.2049]], "relaxed_in": "r²SCAN+rVV10", "starting_structure": "a guess, made by putting other elements into another crystal's structure, and relaxing or resizing it with learned potentials"}, "ground_state": {"method": "r²SCAN+rVV10", "program": "dft", "energy_above_hull_meV_per_atom": 95, "magnetic_order": "antiferromagnetic"}, "notes_on_the_results": {"notes": ["The anisotropy is not settled, since the spins' response to spin–orbit coupling comes out unstable. An unstable response may be the method's fault, or the calculated collinear order may be no minimum.", "The remaining notes are on the crystal's structure and ground state.", "Against the structure on which the magnetic orders were first compared, the lowest one's relaxation strains the crystal by up to 3.0% and shifts atoms by up to 0.09 Å."]}, "run_times": {"this_calculation": ["r²SCAN single point with force-theorem magnetic anisotropy, stopped by an error, 3 runs (20 atoms, 48 k-points, spin-polarised): 66 s to 2.5 min each on 16 vCPUs (AMD EPYC), summing to 5.0 min."]}}